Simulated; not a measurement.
{"material": "P2/c ScNbO₄(010) on R-3c IrF₃(10-11)", "family": "junctions of semiconductors and insulators", "design": {"substrate": "IrF3", "film": "ScNbO4", "fit": 1}, "method": "One abrupt interface between two stoichiometric slabs in vacuum, at 0 K, with the film strained to the substrate. Indices are on the axes of each space group's standard setting. Each crystal was relaxed beforehand in r²SCAN+rVV10 in VASP. The learned potential PET-MAD ranked its faces and endings, and with D3 chose the arrangement, and but for magnetic metals and some other magnets set the film's thinning and inner displacements and each slab's far face, which DFT holds as they are. r²SCAN+rVV10 in our DFT code (PAW, 480 eV, dipole correction) relaxed up to 6 Å on each side of the interface, and the same atoms of each slab alone, for up to three pairs of endings. The values are those of the pair with the highest work of separation less the cost of its two cuts, which is the potential's less what the bare slabs gain in DFT. Band edges are those of the unstrained bulk crystals in HSE06, plus any spin–orbit shift from r²SCAN in VASP, lined up by the atoms' potentials in each slab's middle, and followed to the interface along any field there.", "check_against_measurements": {"summary": "The valence offsets were compared with published measurements on 103 pairs, whatever face was measured, and the conduction offsets on 40, many of them derived from measured gaps. They were 0.91 and 0.93 eV off (root mean square). Half of the valence offsets were within 0.38 eV, but 19 missed by over 1 eV, and the worst by 3.9 eV. Sorted afterwards, those with a face that is said to be made neutral by a partly filled plane, or with a warning of a field, did no better than predicting no change, and those with a gap of over 6 eV were about 1.2 eV off. The work and the dipole are unchecked. About a fifth of the library was added after this comparison: most of its magnets, ordered alloys and semimetals, every crystal of over 24 atoms, and those with Pr, Nd or a noble gas.", "properties": {"valence offset": {"bar": "missed, with a mean error in a change of 0.92 eV, against a bar of 0.35 and 1.76 for predicting no change", "least_change_taken_as_resolved": "0.95 eV"}, "conduction offset": {"bar": "missed, with a mean error in a change of 0.70 eV, against a bar of 0.35 and 1.42 for predicting no change", "least_change_taken_as_resolved": "0.95 eV"}}}, "known_limit": "Our DFT code often warns that a k-mesh, which is shifted off Γ, lacks the crystal's symmetry. For 107 bulk crystals with that warning, the HSE06 gaps were within 0.1 eV of VASP's. Its effect on the slabs is untested.", "warnings": ["Nothing tests how far the two crystals would react in time, or whether this interface could be grown. Other faces, endings or oxygen contents can give very different values."], "caution": "Some of these results are doubtful; see the notes after them.", "substrate": {"formula": "IrF3", "space_group": "R-3c", "lattice_lengths_A": [4.888, 4.888, 13.604], "face": "(10-11)", "cells_in_the_ending": 2, "outer_planes_before_relaxing": "IrF₂, F₂ at 1.0 Å, Ir₂F₂ at 1.9 Å, F₂ at 2.3 Å", "on_the_relaxed_bare_face": "each element's outermost atom lies at a depth of 0.0 Å for F and 1.2 Å for Ir", "hse06_gap_eV": 3.23, "r2scan_rvv10_gap_without_spin_orbit_coupling_eV": 1.74, "spin_orbit_coupling_included": true, "bare_ionisation_energy_eV": 8.13, "bare_electron_affinity_eV": 4.9}, "film": {"formula": "ScNbO4", "space_group": "P2/c", "lattice_lengths_A": [4.818, 5.673, 5.089], "face": "(010)", "cells_in_the_ending": 1, "outer_planes_before_relaxing": "O₂, Sc at 0.4 Å, Nb at 1.2 Å, O₂ at 1.6 Å", "on_the_relaxed_bare_face": "each element's outermost atom lies at a depth of 0.0 Å for O, 0.6 Å for Sc and 1.1 Å for Nb", "note": "The lattice lengths are the unstrained crystal's, and the bare levels the strained film's.", "hse06_gap_eV": 5.14, "r2scan_rvv10_gap_without_spin_orbit_coupling_eV": 4.0, "spin_orbit_coupling_included": true, "bare_ionisation_energy_eV": 7.88, "bare_electron_affinity_eV": 2.74}, "fit": "2 cells of ScNbO₄(010) on 2 of IrF₃(10-11), with [001] along [1-210], in 46.4 Å² and 168 atoms; the film is strained by −1.1% and −4.3% in the plane and +2.9% along its normal", "values": {"valence_offset_eV": -1.4, "conduction_offset_eV": 0.51, "work_of_separation_J_per_m2": 0.95, "shortest_distance_across_A": 1.93, "interface_dipole_eV": -1.66, "alignment": "straddling (type I), with the lower conduction edge in IrF₃ and the higher valence edge in IrF₃"}, "standard_errors": {}, "definitions": {"valence_offset_eV": "The film's valence edge less the substrate's.", "conduction_offset_eV": "The film's conduction edge less the substrate's.", "work_of_separation_J_per_m2": "The energy to part the interface into two relaxed slabs, with the film still strained.", "shortest_distance_across_A": "The shortest distance between an atom of the substrate and one of the film.", "interface_dipole_eV": "How far joining raises the film's levels against the substrate's, from where a common vacuum level puts them."}, "search": ["the learned potential PET-MAD, with D3's dispersion, relaxed 32 placings, and has a work of separation of 1.04 J/m² for this one", "IrF₃(10-11) is made neutral by a partly filled outer plane, and ends, before relaxing and in 2 cells of its face, in IrF₂, F₂ at 1.0 Å, Ir₂F₂ at 1.9 Å, F₂ at 2.3 Å", "ScNbO₄ ends, before relaxing and in one cell of its face, in O₂, Sc at 0.4 Å, Nb at 1.2 Å, O₂ at 1.6 Å"], "other_endings": [], "bonding": "shortest distance across 1.93 Å (O–Ir, the film's atom first); contacts within 1.17 times their covalent radii and 0.7 Å of both atoms' shortest: O–Ir 4.3 per nm² at 1.93–1.94 Å, Sc–F 4.3 per nm² at 2.07–2.17 Å", "structure": {"cell_A": [[4.888, 0.0, 0.0], [0.0, 9.498, 0.0], [0.0, 0.0, 56.0]], "symbols": "Ir F F F F F F Ir Ir F F F F F F Ir Ir F F F F F F Ir Ir F F F F F F Ir Ir F F F F F F Ir Ir F F F F F F Ir Ir F F F F F F Ir Ir F F F F F F Ir Ir F F F F F F Ir O O Sc Nb O O O O Nb Sc O O O O Sc Nb O O O O Nb Sc O O O O Sc Nb O O O O Nb Sc O O O O Sc Nb O O O O Nb Sc O O O O Sc Nb O O O O Nb Sc O O O O Sc Nb O O O O Nb Sc O O O O Sc Nb O O O O Nb Sc O O O O Sc Nb O O O O Nb Sc O O", "substrate_atoms": 72, "positions_from_the_learned_potential_A": [[0.39, 2.33, 8.29], [1.5, 0.59, 8.04], [3.88, 5.1, 7.92], [1.58, 3.02, 7.04], [3.3, 7.98, 8.51], [4.07, 1.02, 9.25], [1.37, 5.31, 8.91], [4.78, 4.27, 9.3], [2.49, 9.3, 9.59], [3.02, 3.44, 9.85], [0.91, 8.11, 9.9], [1.55, 1.19, 10.73], [4.14, 5.95, 10.57], [0.72, 3.77, 11.11], [3.31, 8.57, 11.26], [2.38, 2.75, 11.62], [0.04, 7.45, 11.59], [4.06, 1.67, 11.94], [1.69, 6.35, 11.9], [3.28, 4.25, 12.59], [0.88, 8.96, 12.64], [1.65, 2.07, 13.34], [4.1, 6.82, 13.34], [2.44, 5.72, 13.63], [4.89, 0.98, 13.63], [0.79, 4.63, 13.93], [3.23, 9.38, 13.93], [4.02, 2.48, 14.64], [1.58, 7.23, 14.64], [3.23, 5.07, 15.36], [0.79, 0.33, 15.36], [4.89, 3.98, 15.65], [2.44, 8.73, 15.65], [1.65, 2.88, 15.95], [4.1, 7.63, 15.95], [0.87, 5.48, 16.66], [3.31, 0.73, 16.66], [4.1, 3.33, 17.38], [1.65, 8.08, 17.38], [4.89, 6.98, 17.67], [2.44, 2.23, 17.67], [3.23, 5.89, 17.97], [0.79, 1.14, 17.97], [1.58, 3.74, 18.69], [4.02, 8.48, 18.69], [0.79, 6.33, 19.4], [3.23, 1.58, 19.4], [2.44, 5.24, 19.7], [4.89, 0.49, 19.7], [4.1, 4.14, 19.99], [1.65, 8.89, 19.99], [3.35, 6.71, 20.72], [0.82, 2.02, 20.7], [1.64, 4.57, 21.42], [4.11, 9.34, 21.41], [2.49, 8.22, 21.7], [4.86, 3.51, 21.75], [0.84, 7.1, 21.96], [3.23, 2.37, 22.11], [4.13, 5.0, 22.86], [1.51, 0.22, 22.6], [3.41, 7.55, 23.38], [0.72, 2.91, 23.46], [0.24, 6.56, 23.77], [2.27, 1.66, 23.73], [1.79, 5.41, 24.13], [3.71, 0.51, 24.12], [1.11, 8.04, 24.59], [3.18, 3.08, 24.73], [4.82, 6.16, 25.68], [1.08, 1.01, 25.17], [2.73, 4.71, 25.78], [1.63, 3.97, 48.95], [4.62, 1.71, 48.96], [3.12, 5.22, 48.34], [0.68, 2.84, 47.84], [4.06, 3.93, 47.24], [2.18, 1.76, 47.24], [4.64, 1.77, 46.11], [1.6, 3.91, 46.1], [3.12, 2.84, 45.56], [0.67, 0.47, 44.85], [2.34, 1.61, 44.4], [3.9, 4.08, 44.41], [1.45, 4.08, 43.12], [4.79, 1.6, 43.13], [3.12, 5.22, 42.72], [0.67, 2.84, 41.95], [4.02, 3.91, 41.45], [2.22, 1.78, 41.45], [4.67, 1.78, 40.28], [1.57, 3.91, 40.27], [3.12, 2.85, 39.77], [0.67, 0.47, 39.01], [2.35, 1.61, 38.6], [3.89, 4.08, 38.6], [1.45, 4.08, 37.29], [4.79, 1.6, 37.29], [3.12, 5.22, 36.88], [0.67, 2.84, 36.11], [4.02, 3.91, 35.61], [2.22, 1.78, 35.61], [4.67, 1.78, 34.44], [1.57, 3.91, 34.44], [3.12, 2.85, 33.93], [0.67, 0.47, 33.17], [2.35, 1.61, 32.76], [3.89, 4.08, 32.76], [1.46, 4.08, 31.51], [4.8, 1.59, 31.48], [3.1, 5.24, 31.03], [0.69, 2.84, 30.32], [4.05, 3.9, 29.86], [2.29, 1.81, 29.85], [4.78, 1.82, 28.54], [1.61, 3.97, 28.75], [3.11, 2.82, 28.18], [0.68, 0.52, 27.16], [2.43, 1.58, 27.1], [4.06, 4.04, 27.02], [1.63, 8.72, 48.95], [4.62, 6.46, 48.96], [3.12, 0.47, 48.34], [0.68, 7.59, 47.84], [4.06, 8.68, 47.24], [2.18, 6.51, 47.24], [4.64, 6.52, 46.11], [1.6, 8.66, 46.1], [3.12, 7.59, 45.56], [0.67, 5.22, 44.85], [2.34, 6.36, 44.4], [3.9, 8.83, 44.41], [1.45, 8.83, 43.12], [4.79, 6.35, 43.13], [3.12, 0.47, 42.72], [0.67, 7.59, 41.95], [4.02, 8.66, 41.45], [2.22, 6.53, 41.45], [4.67, 6.53, 40.28], [1.57, 8.66, 40.27], [3.12, 7.59, 39.77], [0.67, 5.22, 39.01], [2.35, 6.35, 38.6], [3.89, 8.83, 38.6], [1.45, 8.83, 37.29], [4.79, 6.35, 37.29], [3.12, 0.47, 36.88], [0.67, 7.59, 36.11], [4.02, 8.66, 35.61], [2.22, 6.53, 35.61], [4.67, 6.53, 34.44], [1.57, 8.66, 34.44], [3.12, 7.59, 33.93], [0.67, 5.22, 33.17], [2.35, 6.35, 32.76], [3.89, 8.83, 32.76], [1.42, 8.85, 31.43], [4.79, 6.38, 31.46], [3.13, 0.45, 31.06], [0.66, 7.59, 30.25], [3.99, 8.68, 29.74], [2.21, 6.58, 29.78], [4.67, 6.55, 28.64], [1.54, 8.67, 28.44], [3.15, 7.69, 28.04], [0.74, 5.25, 27.46], [2.44, 6.32, 26.89], [4.01, 8.76, 26.88]], "relaxed_positions_A": [[0.39, 2.33, 8.29], [1.5, 0.59, 8.04], [3.88, 5.1, 7.92], [1.58, 3.02, 7.04], [3.3, 7.98, 8.51], [4.07, 1.02, 9.25], [1.37, 5.31, 8.91], [4.78, 4.27, 9.3], [2.49, 9.3, 9.59], [3.02, 3.44, 9.85], [0.91, 8.11, 9.9], [1.55, 1.19, 10.73], [4.14, 5.95, 10.57], [0.72, 3.77, 11.11], [3.31, 8.57, 11.26], [2.38, 2.75, 11.62], [0.04, 7.45, 11.59], [4.06, 1.67, 11.94], [1.69, 6.35, 11.9], [3.28, 4.25, 12.59], [0.88, 8.96, 12.64], [1.65, 2.07, 13.34], [4.1, 6.82, 13.34], [2.44, 5.72, 13.63], [4.89, 0.98, 13.63], [0.79, 4.63, 13.93], [3.23, 9.38, 13.93], [4.02, 2.48, 14.64], [1.58, 7.23, 14.64], [3.23, 5.07, 15.36], [0.79, 0.33, 15.36], [4.89, 3.98, 15.65], [2.44, 8.73, 15.65], [1.65, 2.88, 15.95], [4.1, 7.63, 15.95], [0.87, 5.48, 16.66], [3.31, 0.73, 16.66], [4.1, 3.33, 17.38], [1.65, 8.08, 17.38], [4.89, 6.98, 17.67], [2.44, 2.23, 17.67], [3.23, 5.89, 17.97], [0.79, 1.14, 17.97], [1.58, 3.74, 18.69], [4.02, 8.48, 18.69], [0.79, 6.33, 19.4], [3.23, 1.58, 19.4], [2.44, 5.24, 19.7], [4.89, 0.49, 19.7], [4.1, 4.14, 19.99], [1.65, 8.89, 19.99], [3.35, 6.72, 20.7], [0.82, 2.02, 20.71], [1.64, 4.6, 21.42], [4.11, 9.34, 21.42], [2.49, 8.22, 21.7], [4.86, 3.53, 21.74], [0.82, 7.14, 21.95], [3.25, 2.35, 22.06], [4.15, 5.05, 22.84], [1.5, 0.21, 22.62], [3.39, 7.55, 23.4], [0.74, 2.96, 23.46], [0.24, 6.61, 23.79], [2.27, 1.68, 23.69], [1.83, 5.51, 24.14], [3.7, 0.5, 24.07], [1.1, 8.07, 24.64], [3.18, 3.17, 24.57], [4.81, 6.12, 25.68], [1.05, 1.07, 25.13], [2.76, 4.71, 25.72], [1.65, 3.92, 48.93], [4.64, 1.65, 48.93], [3.14, 5.16, 48.32], [0.7, 2.79, 47.81], [4.08, 3.87, 47.22], [2.2, 1.7, 47.21], [4.66, 1.72, 46.08], [1.62, 3.85, 46.08], [3.14, 2.79, 45.54], [0.7, 0.42, 44.82], [2.36, 1.55, 44.38], [3.92, 4.03, 44.38], [1.47, 4.03, 43.1], [4.81, 1.55, 43.1], [3.14, 5.16, 42.69], [0.7, 2.79, 41.92], [4.04, 3.85, 41.42], [2.24, 1.73, 41.42], [4.69, 1.73, 40.25], [1.6, 3.85, 40.25], [3.14, 2.79, 39.75], [0.7, 0.42, 38.98], [2.37, 1.55, 38.57], [3.91, 4.03, 38.57], [1.47, 4.03, 37.26], [4.81, 1.55, 37.26], [3.14, 5.16, 36.85], [0.7, 2.79, 36.09], [4.04, 3.85, 35.58], [2.24, 1.73, 35.58], [4.69, 1.73, 34.41], [1.6, 3.85, 34.41], [3.14, 2.79, 33.91], [0.7, 0.42, 33.14], [2.37, 1.55, 32.73], [3.91, 4.03, 32.73], [1.48, 4.03, 31.46], [4.83, 1.53, 31.43], [3.13, 5.18, 31.0], [0.72, 2.79, 30.28], [4.08, 3.85, 29.8], [2.32, 1.74, 29.82], [4.82, 1.74, 28.5], [1.63, 3.87, 28.68], [3.14, 2.71, 28.16], [0.7, 0.46, 27.08], [2.47, 1.48, 27.06], [4.05, 3.96, 26.96], [1.65, 8.67, 48.93], [4.64, 6.4, 48.93], [3.14, 0.42, 48.32], [0.7, 7.54, 47.81], [4.08, 8.62, 47.22], [2.2, 6.45, 47.21], [4.66, 6.47, 46.08], [1.62, 8.6, 46.08], [3.14, 7.54, 45.54], [0.7, 5.16, 44.82], [2.36, 6.3, 44.38], [3.92, 8.78, 44.38], [1.47, 8.78, 43.1], [4.81, 6.3, 43.1], [3.14, 0.42, 42.69], [0.7, 7.54, 41.92], [4.04, 8.6, 41.42], [2.24, 6.48, 41.42], [4.69, 6.48, 40.25], [1.6, 8.6, 40.25], [3.14, 7.54, 39.75], [0.7, 5.16, 38.98], [2.37, 6.3, 38.57], [3.91, 8.78, 38.57], [1.47, 8.78, 37.26], [4.81, 6.3, 37.26], [3.14, 0.42, 36.85], [0.7, 7.54, 36.09], [4.04, 8.6, 35.58], [2.24, 6.48, 35.58], [4.69, 6.48, 34.41], [1.6, 8.6, 34.41], [3.14, 7.54, 33.91], [0.7, 5.16, 33.14], [2.37, 6.3, 32.73], [3.91, 8.78, 32.73], [1.45, 8.78, 31.38], [4.81, 6.32, 31.42], [3.15, 0.39, 31.05], [0.67, 7.53, 30.21], [3.99, 8.61, 29.71], [2.21, 6.49, 29.73], [4.66, 6.48, 28.6], [1.54, 8.61, 28.39], [3.16, 7.64, 28.02], [0.74, 5.17, 27.47], [2.43, 6.24, 26.87], [4.01, 8.69, 26.85]], "largest_force_eV_per_A": 0.101}, "notes_on_the_results": {"warnings": ["Alone, the slab of IrF₃ has states deep in its gap, as a face that isn't fully reconstructed does. Its bare levels, the dipole and the work may therefore be far from a real surface's, and so may the line-up where the crystals hardly bond.", "In the slab of ScNbO₄, the elements' potentials have shifted from the bulk's by amounts that differ by 0.35 eV, and their mean places its edges.", "The joined cell has next to no gap in r²SCAN, so the offsets depend on how the states there are filled.", "Alone, the slab of IrF₃ has rearranged, moving an atom of F by 1.9 Å. Its bare levels are that slab's, and the work is measured against it."]}, "run_times": ["structure search with the learned potential PET-MAD and D3 (168 atoms): 493 s on 16 vCPUs (AMD EPYC).", "r²SCAN+rVV10 potentials and edges of a bulk crystal in our DFT code, 2 runs (8 to 12 atoms): 5 s each on 16 vCPUs (AMD EPYC).", "HSE06 band edges of a bulk crystal in our DFT code, 2 runs (8 to 12 atoms): 7 to 9 s each on 16 vCPUs (AMD EPYC).", "r²SCAN+rVV10 relaxation of a slab in our DFT code, 3 runs (72 to 168 atoms): 100 to 1,461 s each on 16 vCPUs (Intel Xeon).", "r²SCAN+rVV10 single point of a slab in our DFT code, 3 runs (72 to 168 atoms): 31 to 294 s each on 16 vCPUs (Intel Xeon)."]}